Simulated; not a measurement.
{"material": "R3m GeTe(11-20) on I-42d MgGeAs₂(001)", "family": "junctions of semiconductors and insulators", "design": {"substrate": "MgGeAs2", "film": "GeTe", "fit": 1}, "method": "One abrupt interface between two stoichiometric slabs in vacuum, at 0 K, with the film strained to the substrate. Indices are on the axes of each space group's standard setting. Each crystal was relaxed beforehand in r²SCAN+rVV10 in VASP. The learned potential PET-MAD ranked its faces and endings, and with D3 chose the arrangement, and but for magnetic metals and some other magnets set the film's thinning and inner displacements and each slab's far face, which DFT holds as they are. r²SCAN+rVV10 in our DFT code (PAW, 480 eV, dipole correction) relaxed up to 6 Å on each side of the interface, and the same atoms of each slab alone, for up to three pairs of endings. The values are those of the pair with the highest work of separation less the cost of its two cuts, which is the potential's less what the bare slabs gain in DFT. Band edges are those of the unstrained bulk crystals in HSE06, plus any spin–orbit shift, lined up by the atoms' potentials in each slab's middle, and followed to the interface along any field there. The spin–orbit shifts of GeTe are HSE06's own, on that build. They're how far the whole zone's edges move, against the mean potential, when the coupling is turned on. The spin–orbit shifts of MgGeAs₂ are from r²SCAN in VASP.", "check_against_measurements": {"summary": "The valence offsets were compared with published measurements on 103 pairs, whatever face was measured, and the conduction offsets on 40, many of them derived from measured gaps. They were 0.91 and 0.93 eV off (root mean square). Half of the valence offsets were within 0.38 eV, but 19 missed by over 1 eV, and the worst by 3.9 eV. Sorted afterwards, those with a face that is said to be made neutral by a partly filled plane, or with a warning of a field, did no better than predicting no change, and those with a gap of over 6 eV were about 1.2 eV off. The work and the dipole are unchecked. About a fifth of the library was added after this comparison: most of its magnets, ordered alloys and semimetals, every crystal of over 24 atoms, and those with Pr, Nd or a noble gas.", "properties": {"valence offset": {"bar": "missed, with a mean error in a change of 0.92 eV, against a bar of 0.35 and 1.76 for predicting no change", "least_change_taken_as_resolved": "0.95 eV"}, "conduction offset": {"bar": "missed, with a mean error in a change of 0.70 eV, against a bar of 0.35 and 1.42 for predicting no change", "least_change_taken_as_resolved": "0.95 eV"}}}, "known_limit": "Our DFT code often warns that a k-mesh, which is shifted off Γ, lacks the crystal's symmetry. For 107 bulk crystals with that warning, the HSE06 gaps were within 0.1 eV of VASP's. Its effect on the slabs is untested.", "warnings": ["Nothing tests how far the two crystals would react in time, or whether this interface could be grown. Other faces, endings or oxygen contents can give very different values."], "caution": "Some of these results are doubtful; see the notes after them.", "substrate": {"formula": "MgGeAs2", "space_group": "I-42d", "lattice_lengths_A": [5.944, 5.944, 11.071], "face": "(001)", "cells_in_the_ending": 1, "outer_planes_before_relaxing": "As, MgGe at 1.4 Å, As₂ at 2.8 Å (the cut goes through a plane of As₂, and leaves it partly filled, with As)", "on_the_relaxed_bare_face": "each element's outermost atom lies at a depth of 0.0 Å for As, 1.2 Å for Mg and 1.6 Å for Ge", "hse06_gap_eV": 1.51, "r2scan_rvv10_gap_without_spin_orbit_coupling_eV": 1.25, "spin_orbit_coupling_included": true, "bare_ionisation_energy_eV": 5.33, "bare_electron_affinity_eV": 3.82}, "film": {"formula": "GeTe", "space_group": "R3m", "lattice_lengths_A": [4.177, 4.177, 10.751], "face": "(11-20)", "cells_in_the_ending": 1, "outer_planes_before_relaxing": "GeTe, GeTe at 2.1 Å", "on_the_relaxed_bare_face": "each element's outermost atom lies at a depth of 0.0 Å for Te and 0.3 Å for Ge", "note": "The lattice lengths are the unstrained crystal's, and the bare levels the strained film's.", "hse06_gap_eV": 0.6, "r2scan_rvv10_gap_without_spin_orbit_coupling_eV": 0.55, "spin_orbit_coupling_included": true, "bare_ionisation_energy_eV": 4.65, "bare_electron_affinity_eV": 4.05}, "fit": "4 cells of GeTe(11-20) on 3 of MgGeAs₂(001), with [2-201] along [100], in 106.0 Å² and 184 atoms; the film is strained by +4.3% and −2.0% in the plane and −1.5% along its normal", "values": {"valence_offset_eV": 0.69, "conduction_offset_eV": -0.23, "work_of_separation_J_per_m2": null, "shortest_distance_across_A": 2.48, "interface_dipole_eV": 0.0, "alignment": "straddling (type I), with the lower conduction edge in GeTe and the higher valence edge in GeTe"}, "standard_errors": {}, "definitions": {"valence_offset_eV": "The film's valence edge less the substrate's.", "conduction_offset_eV": "The film's conduction edge less the substrate's.", "work_of_separation_J_per_m2": "The energy to part the interface into two relaxed slabs, with the film still strained.", "shortest_distance_across_A": "The shortest distance between an atom of the substrate and one of the film.", "interface_dipole_eV": "How far joining raises the film's levels against the substrate's, from where a common vacuum level puts them."}, "search": ["MgGeAs₂ ends, before relaxing and in one cell of its face, in As, MgGe at 1.4 Å, As₂ at 2.8 Å (the cut goes through a plane of As₂, and leaves it partly filled, with As)", "GeTe ends, before relaxing and in one cell of its face, in GeTe, GeTe at 2.1 Å"], "other_endings": [], "bonding": "shortest distance across 2.48 Å (Ge–As, the film's atom first); contacts within 1.17 times their covalent radii and 0.7 Å of both atoms' shortest: Ge–As 3.8 per nm² at 2.48–2.64 Å, Te–Mg 3.8 per nm² at 2.85–3.20 Å, Te–Ge 0.9 per nm² at 2.90 Å", "structure": {"cell_A": [[5.944, 0.0, 0.0], [0.0, 17.833, 0.0], [0.0, 0.0, 57.6]], "symbols": "As Mg Ge As As Mg Ge As As Mg Ge As As Mg Ge As As Mg Ge As As Mg Ge As As Mg Ge As As Mg Ge As As Mg Ge As As Mg Ge As As Mg Ge As As Mg Ge As As Mg Ge As As Mg Ge As As Mg Ge As As Mg Ge As As Mg Ge As As Mg Ge As As Mg Ge As As Mg Ge As As Mg Ge As As Mg Ge As As Mg Ge As As Mg Ge As Ge Te Ge Te Ge Te Ge Te Ge Te Ge Te Ge Te Ge Te Ge Te Ge Te Ge Te Ge Te Ge Te Ge Te Ge Te Ge Te Ge Te Ge Te Ge Te Ge Te Ge Te Ge Te Ge Te Ge Te Ge Te Ge Te Ge Te Ge Te Ge Te Ge Te Ge Te Ge Te Ge Te Ge Te Ge Te Ge Te Ge Te Ge Te Ge Te Ge Te Ge Te Ge Te Ge Te Ge Te", "substrate_atoms": 96, "positions_from_the_learned_potential_A": [[3.68, 4.07, 6.7], [5.73, 3.31, 8.04], [3.32, 17.39, 8.41], [1.44, 4.6, 9.59], [4.55, 1.36, 9.48], [2.98, 2.93, 10.92], [0.0, 0.03, 10.99], [1.34, 1.49, 12.35], [4.61, 4.46, 12.35], [2.97, 0.0, 13.73], [0.0, 2.97, 13.73], [4.46, 1.63, 15.12], [1.49, 4.31, 15.12], [0.0, 0.0, 16.5], [2.97, 2.97, 16.5], [4.31, 4.46, 17.88], [1.63, 1.49, 17.88], [0.0, 2.97, 19.27], [2.97, 0.0, 19.27], [1.49, 4.61, 20.65], [4.46, 1.34, 20.65], [2.97, 2.97, 22.04], [0.0, 0.0, 22.04], [1.38, 1.43, 23.44], [4.6, 4.47, 23.42], [2.96, 17.73, 24.86], [0.09, 3.02, 24.77], [4.44, 1.67, 26.0], [1.38, 4.42, 26.33], [5.42, 17.76, 27.64], [2.91, 2.82, 27.4], [1.64, 1.13, 28.57], [3.68, 10.01, 6.7], [5.73, 9.25, 8.04], [3.32, 5.51, 8.41], [1.44, 10.55, 9.59], [4.55, 7.3, 9.48], [2.98, 8.87, 10.92], [0.0, 5.97, 10.99], [1.34, 7.43, 12.35], [4.61, 10.4, 12.35], [2.97, 5.94, 13.73], [0.0, 8.92, 13.73], [4.46, 7.58, 15.12], [1.49, 10.26, 15.12], [0.0, 5.94, 16.5], [2.97, 8.92, 16.5], [4.31, 10.4, 17.88], [1.63, 7.43, 17.88], [0.0, 8.92, 19.27], [2.97, 5.94, 19.27], [1.49, 10.55, 20.65], [4.46, 7.28, 20.65], [2.97, 8.92, 22.04], [0.0, 5.94, 22.04], [1.34, 7.46, 23.45], [4.6, 10.41, 23.41], [2.95, 5.97, 24.86], [0.01, 8.99, 24.86], [4.43, 7.66, 26.17], [1.38, 10.35, 26.42], [5.58, 6.01, 27.89], [3.0, 8.96, 27.69], [2.13, 6.73, 28.37], [3.68, 15.95, 6.7], [5.73, 15.2, 8.04], [3.32, 11.45, 8.41], [1.44, 16.49, 9.59], [4.55, 13.25, 9.48], [2.98, 14.82, 10.92], [0.0, 11.91, 10.99], [1.34, 13.37, 12.35], [4.61, 16.35, 12.35], [2.97, 11.89, 13.73], [0.0, 14.86, 13.73], [4.46, 13.52, 15.12], [1.49, 16.2, 15.12], [0.0, 11.89, 16.5], [2.97, 14.86, 16.5], [4.31, 16.35, 17.88], [1.63, 13.37, 17.88], [0.0, 14.86, 19.27], [2.97, 11.89, 19.27], [1.49, 16.49, 20.65], [4.46, 13.23, 20.65], [2.97, 14.86, 22.04], [0.0, 11.89, 22.04], [1.43, 13.31, 23.37], [4.61, 16.31, 23.4], [2.93, 11.76, 24.88], [0.01, 14.72, 24.66], [4.46, 13.51, 26.1], [1.21, 16.19, 26.2], [0.29, 12.42, 27.76], [3.68, 15.58, 27.05], [1.7, 14.9, 28.26], [1.62, 3.45, 50.58], [4.89, 3.47, 50.9], [4.75, 5.52, 49.04], [1.88, 5.74, 48.82], [1.63, 3.18, 46.61], [4.83, 3.47, 46.71], [4.7, 5.33, 44.64], [1.86, 5.66, 44.64], [1.73, 3.1, 42.58], [4.83, 3.44, 42.59], [4.7, 5.33, 40.53], [1.86, 5.66, 40.53], [1.73, 3.1, 38.47], [4.83, 3.44, 38.47], [4.7, 5.33, 36.41], [1.86, 5.66, 36.41], [1.56, 3.16, 34.34], [4.75, 3.47, 34.38], [4.58, 5.61, 31.99], [1.84, 5.7, 32.36], [1.29, 2.99, 30.18], [4.49, 3.86, 29.56], [1.62, 16.82, 50.58], [4.89, 16.84, 50.9], [4.75, 1.06, 49.04], [1.88, 1.28, 48.82], [1.63, 16.55, 46.61], [4.83, 16.84, 46.71], [4.7, 0.87, 44.64], [1.86, 1.21, 44.64], [1.73, 16.48, 42.58], [4.83, 16.81, 42.59], [4.7, 0.87, 40.53], [1.86, 1.21, 40.53], [1.73, 16.48, 38.47], [4.83, 16.81, 38.47], [4.7, 0.87, 36.41], [1.86, 1.21, 36.41], [1.91, 16.42, 34.32], [4.69, 16.8, 34.31], [4.67, 0.86, 32.26], [1.49, 1.26, 32.33], [1.96, 16.77, 30.06], [4.75, 16.77, 30.27], [1.62, 12.37, 50.58], [4.89, 12.38, 50.9], [4.75, 14.43, 49.04], [1.88, 14.65, 48.82], [1.63, 12.09, 46.61], [4.83, 12.38, 46.71], [4.7, 14.25, 44.64], [1.86, 14.58, 44.64], [1.73, 12.02, 42.58], [4.83, 12.35, 42.59], [4.7, 14.25, 40.53], [1.86, 14.58, 40.53], [1.73, 12.02, 38.47], [4.83, 12.35, 38.47], [4.7, 14.25, 36.41], [1.86, 14.58, 36.41], [1.77, 12.12, 34.37], [4.85, 12.36, 34.37], [4.97, 14.26, 32.13], [1.81, 14.42, 32.14], [2.11, 12.14, 30.38], [4.78, 12.21, 30.24], [1.62, 7.91, 50.58], [4.89, 7.93, 50.9], [4.75, 9.98, 49.04], [1.88, 10.2, 48.82], [1.63, 7.64, 46.61], [4.83, 7.93, 46.71], [4.7, 9.79, 44.64], [1.86, 10.12, 44.64], [1.73, 7.56, 42.58], [4.83, 7.89, 42.59], [4.7, 9.79, 40.53], [1.86, 10.12, 40.53], [1.73, 7.56, 38.47], [4.83, 7.89, 38.47], [4.7, 9.79, 36.41], [1.86, 10.12, 36.41], [1.77, 7.58, 34.41], [4.87, 7.88, 34.37], [4.88, 9.93, 32.33], [1.92, 10.2, 32.32], [1.62, 7.7, 30.53], [4.87, 8.02, 30.36]], "relaxed_positions_A": [[3.68, 4.07, 6.7], [5.73, 3.31, 8.04], [3.32, 17.39, 8.41], [1.44, 4.6, 9.59], [4.55, 1.36, 9.48], [2.98, 2.93, 10.92], [0.0, 0.03, 10.99], [1.34, 1.49, 12.35], [4.61, 4.46, 12.35], [2.97, 0.0, 13.73], [0.0, 2.97, 13.73], [4.46, 1.63, 15.12], [1.49, 4.31, 15.12], [0.0, 0.0, 16.5], [2.97, 2.97, 16.5], [4.31, 4.46, 17.88], [1.63, 1.49, 17.88], [0.0, 2.97, 19.27], [2.97, 0.0, 19.27], [1.49, 4.61, 20.65], [4.46, 1.34, 20.65], [2.97, 2.97, 22.04], [0.0, 0.0, 22.04], [1.39, 1.43, 23.45], [4.62, 4.45, 23.43], [2.97, 17.71, 24.87], [0.08, 3.0, 24.8], [4.42, 1.67, 26.02], [1.35, 4.43, 26.37], [5.43, 17.79, 27.67], [2.9, 2.83, 27.43], [1.65, 1.13, 28.6], [3.68, 10.01, 6.7], [5.73, 9.25, 8.04], [3.32, 5.51, 8.41], [1.44, 10.55, 9.59], [4.55, 7.3, 9.48], [2.98, 8.87, 10.92], [0.0, 5.97, 10.99], [1.34, 7.43, 12.35], [4.61, 10.4, 12.35], [2.97, 5.94, 13.73], [0.0, 8.92, 13.73], [4.46, 7.58, 15.12], [1.49, 10.26, 15.12], [0.0, 5.94, 16.5], [2.97, 8.92, 16.5], [4.31, 10.4, 17.88], [1.63, 7.43, 17.88], [0.0, 8.92, 19.27], [2.97, 5.94, 19.27], [1.49, 10.55, 20.65], [4.46, 7.28, 20.65], [2.97, 8.92, 22.04], [0.0, 5.94, 22.04], [1.36, 7.46, 23.44], [4.59, 10.41, 23.42], [2.92, 5.9, 24.84], [0.02, 8.99, 24.82], [4.48, 7.57, 26.09], [1.36, 10.37, 26.43], [5.53, 6.04, 27.98], [2.83, 8.69, 27.42], [2.12, 6.67, 28.42], [3.68, 15.95, 6.7], [5.73, 15.2, 8.04], [3.32, 11.45, 8.41], [1.44, 16.49, 9.59], [4.55, 13.25, 9.48], [2.98, 14.82, 10.92], [0.0, 11.91, 10.99], [1.34, 13.37, 12.35], [4.61, 16.35, 12.35], [2.97, 11.89, 13.73], [0.0, 14.86, 13.73], [4.46, 13.52, 15.12], [1.49, 16.2, 15.12], [0.0, 11.89, 16.5], [2.97, 14.86, 16.5], [4.31, 16.35, 17.88], [1.63, 13.37, 17.88], [0.0, 14.86, 19.27], [2.97, 11.89, 19.27], [1.49, 16.49, 20.65], [4.46, 13.23, 20.65], [2.97, 14.86, 22.04], [0.0, 11.89, 22.04], [1.44, 13.3, 23.37], [4.62, 16.3, 23.4], [2.95, 11.79, 24.9], [0.02, 14.71, 24.68], [4.5, 13.48, 26.14], [1.2, 16.21, 26.23], [0.34, 12.52, 27.88], [3.7, 15.57, 27.09], [1.71, 14.93, 28.28], [1.55, 3.45, 50.6], [4.82, 3.47, 50.92], [4.68, 5.52, 49.05], [1.81, 5.74, 48.84], [1.57, 3.18, 46.63], [4.77, 3.47, 46.73], [4.64, 5.33, 44.66], [1.79, 5.67, 44.66], [1.66, 3.1, 42.6], [4.76, 3.44, 42.61], [4.64, 5.33, 40.55], [1.79, 5.67, 40.55], [1.66, 3.1, 38.49], [4.76, 3.44, 38.49], [4.64, 5.33, 36.43], [1.79, 5.67, 36.43], [1.5, 3.17, 34.39], [4.67, 3.52, 34.36], [4.49, 5.57, 32.01], [1.76, 5.67, 32.36], [1.27, 3.0, 30.2], [4.47, 3.86, 29.63], [1.55, 16.83, 50.6], [4.82, 16.84, 50.92], [4.68, 1.06, 49.05], [1.81, 1.28, 48.84], [1.57, 16.55, 46.63], [4.77, 16.84, 46.73], [4.64, 0.87, 44.66], [1.79, 1.21, 44.66], [1.66, 16.48, 42.6], [4.76, 16.81, 42.61], [4.64, 0.87, 40.55], [1.79, 1.21, 40.55], [1.66, 16.48, 38.49], [4.76, 16.81, 38.49], [4.64, 0.87, 36.43], [1.79, 1.21, 36.43], [1.85, 16.38, 34.34], [4.65, 16.81, 34.32], [4.6, 0.87, 32.27], [1.45, 1.29, 32.36], [1.95, 16.81, 30.1], [4.72, 16.78, 30.27], [1.55, 12.37, 50.6], [4.82, 12.38, 50.92], [4.68, 14.43, 49.05], [1.81, 14.65, 48.84], [1.57, 12.1, 46.63], [4.77, 12.38, 46.73], [4.64, 14.25, 44.66], [1.79, 14.58, 44.66], [1.66, 12.02, 42.6], [4.76, 12.35, 42.61], [4.64, 14.25, 40.55], [1.79, 14.58, 40.55], [1.66, 12.02, 38.49], [4.76, 12.35, 38.49], [4.64, 14.25, 36.43], [1.79, 14.58, 36.43], [1.72, 12.12, 34.44], [4.81, 12.38, 34.39], [4.92, 14.26, 32.19], [1.79, 14.44, 32.18], [2.04, 12.19, 30.48], [4.75, 12.25, 30.26], [1.55, 7.91, 50.6], [4.82, 7.93, 50.92], [4.68, 9.98, 49.05], [1.81, 10.2, 48.84], [1.57, 7.64, 46.63], [4.77, 7.93, 46.73], [4.64, 9.79, 44.66], [1.79, 10.12, 44.66], [1.66, 7.56, 42.6], [4.76, 7.89, 42.61], [4.64, 9.79, 40.55], [1.79, 10.12, 40.55], [1.66, 7.56, 38.49], [4.76, 7.89, 38.49], [4.64, 9.79, 36.43], [1.79, 10.12, 36.43], [1.73, 7.55, 34.44], [4.8, 7.87, 34.4], [4.85, 9.89, 32.41], [1.9, 10.24, 32.37], [1.56, 7.73, 30.59], [4.8, 8.03, 30.38]], "largest_force_eV_per_A": 0.054}, "notes_on_the_results": {"warnings": ["MgGeAs₂'s bare levels, and so the dipole, are those of its partly filled plane, and may be far from a real surface's. So may the line-up, where the crystals hardly bond.", "The joined cell has rearranged, moving an atom of As in MgGeAs₂ by 1.7 Å, and another search could end elsewhere.", "Alone, the slab of MgGeAs₂ has rearranged, moving an atom of As by 1.7 Å, much as in the joined cell. Its bare levels are that slab's, and the work is measured against it.", "The comparison with measurements had no search of the whole zone, and took every spin–orbit shift from r²SCAN, so it doesn't test how the edges of GeTe are found here."], "why_null": "Values of work_of_separation_J_per_m2 that aren't known to be sound are left out."}, "run_times": ["structure search with the learned potential PET-MAD and D3 (184 atoms): 423 s on 16 vCPUs (AMD EPYC).", "r²SCAN+rVV10 potentials and edges of a bulk crystal in our DFT code, 2 runs (2 to 8 atoms): 6 to 11 s each on 16 vCPUs (AMD EPYC).", "HSE06 band edges of a bulk crystal in our DFT code, 2 runs (2 to 8 atoms): 11 to 21 s each on 16 vCPUs (AMD EPYC).", "r²SCAN+rVV10 relaxation of a slab in our DFT code, 3 runs (88 to 184 atoms): 244 to 3,051 s each on 16 vCPUs (AMD EPYC, Intel Xeon).", "r²SCAN+rVV10 single point of a slab in our DFT code, 3 runs (88 to 184 atoms): 97 to 898 s each on 16 vCPUs (AMD EPYC, Intel Xeon).", "HSE06 band edges of MgGeAs₂, at listed points and over the zone, in our DFT code (8 atoms): 18 s on 16 vCPUs (AMD EPYC).", "HSE06 band edges of GeTe, at listed points and over the zone, in our DFT code (2 atoms): 11 s on 16 vCPUs (AMD EPYC).", "HSE06 band edges of GeTe over the zone, without and with spin–orbit coupling, each started from r²SCAN, in our DFT code (2 atoms): 110 s on 16 vCPUs (Intel Xeon)."]}